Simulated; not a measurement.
{"material": "amorphous Al₄₁Mg₃₇Si₂₂ oxide", "family": "silicate, aluminate and oxynitride glasses", "design": {"Al": 41, "Mg": 37, "Sr": 0, "La": 0, "Y": 0, "Sc": 0, "Ta": 0, "Ti": 0, "nitrogen": 0}, "nominal_atomic_percent": {"Al": 16.91, "Mg": 15.26, "Si": 9.07, "O": 58.76}, "method": "One small cell of this glass, which a learned potential quenched from the melt. r²SCAN in the DFT code relaxed the atoms without spin, in a cell whose volume the potential had set, and HSE06 was run on the result. A gap lies between a cell's highest filled and lowest empty levels at Γ, so tail and defect states count. The formation energy is from the elements' crystals and O₂ and N₂ molecules, with no correction. The quench is many orders of magnitude faster than any real melt's, and the glass has no hydrogen or pores, so a deposited film may be denser or lighter. This composition may crystallise or unmix when it is really melted.", "check_against_measurements": "None of these values has been checked against measurements.", "atoms_in_the_cell": {"Al": 14, "Mg": 13, "O": 48, "Si": 7}, "shows_crystalline_order": false, "formation_energy_ev_per_atom": -2.998, "r2scan_gap_ev": 4.286, "hse06_gap_ev": 5.389, "relaxation": {"converged": true, "steps": 5, "energy_change_ev": -0.055, "largest_force_left_ev_per_angstrom": 0.043}, "structure_from_the_learned_potential": {"cubic_cell_side_angstrom": 9.995, "positions_angstrom": {"Al": [[9.895, 4.325, 7.127], [2.019, 9.837, 1.995], [3.412, 2.41, 0.932], [8.295, 6.873, 8.579], [0.508, 5.594, 3.783], [3.007, 7.494, 3.732], [7.978, 1.68, 7.037], [2.494, 9.461, 6.273], [0.134, 8.946, 3.784], [8.794, 7.084, 2.146], [6.84, 9.564, 4.965], [5.426, 6.464, 1.718], [4.864, 7.432, 6.017], [9.44, 9.298, 6.425]], "Mg": [[9.614, 4.592, 0.251], [8.195, 9.098, 0.436], [6.493, 3.401, 2.197], [1.408, 2.451, 3.578], [6.165, 6.108, 4.065], [1.198, 6.968, 0.624], [8.664, 6.563, 5.665], [3.607, 4.363, 3.367], [5.378, 1.236, 7.866], [8.368, 0.785, 2.802], [0.863, 1.58, 8.483], [2.519, 5.206, 5.864], [5.166, 4.775, 7.247]], "O": [[7.717, 5.036, 4.77], [5.077, 1.998, 1.625], [3.357, 8.148, 5.387], [9.515, 7.138, 3.999], [4.401, 0.238, 9.195], [6.253, 0.193, 3.392], [6.532, 6.071, 8.073], [4.738, 7.941, 7.666], [3.55, 0.259, 2.794], [3.447, 3.323, 9.455], [3.262, 5.236, 7.669], [0.07, 5.791, 1.993], [4.834, 2.212, 4.163], [1.536, 5.248, 9.752], [7.163, 2.118, 8.552], [8.973, 8.875, 2.258], [7.006, 8.223, 9.175], [5.294, 4.864, 2.54], [8.754, 3.102, 6.173], [9.2, 7.316, 0.135], [2.59, 3.158, 2.248], [9.988, 3.824, 3.898], [2.285, 5.85, 3.926], [0.438, 5.415, 5.844], [8.875, 7.811, 7.144], [4.898, 2.884, 6.764], [0.943, 9.174, 5.52], [6.391, 7.883, 5.238], [4.508, 7.283, 2.952], [6.697, 0.667, 6.357], [7.712, 3.697, 0.745], [2.253, 1.047, 0.432], [7.099, 6.716, 2.235], [8.619, 9.634, 4.809], [7.733, 2.568, 3.624], [7.946, 0.995, 0.857], [9.624, 2.618, 9.549], [2.756, 3.344, 5.056], [0.696, 0.672, 3.015], [9.389, 0.72, 7.426], [1.671, 8.317, 2.932], [4.749, 5.736, 5.53], [3.438, 0.886, 5.977], [2.037, 9.816, 8.012], [1.346, 3.472, 7.769], [9.055, 5.256, 8.324], [4.925, 6.785, 0.11], [2.288, 8.659, 0.457]], "Si": [[2.428, 4.366, 8.741], [8.494, 3.622, 4.564], [2.896, 9.792, 9.424], [3.964, 2.343, 5.555], [5.693, 7.321, 8.807], [8.072, 2.332, 9.933], [4.925, 1.055, 2.981]]}}, "structure_relaxed_by_dft": {"cubic_cell_side_angstrom": 9.995, "positions_angstrom": {"Al": [[9.913, 4.322, 7.137], [2.026, 9.829, 1.995], [3.409, 2.412, 0.937], [8.274, 6.875, 8.566], [0.523, 5.598, 3.761], [3.009, 7.495, 3.727], [7.985, 1.678, 7.035], [2.498, 9.457, 6.278], [0.133, 8.94, 3.775], [8.794, 7.078, 2.148], [6.837, 9.568, 4.962], [5.428, 6.463, 1.729], [4.853, 7.432, 6.034], [9.434, 9.297, 6.423]], "Mg": [[9.599, 4.6, 0.245], [8.134, 9.09, 0.453], [6.477, 3.388, 2.197], [1.402, 2.46, 3.565], [6.161, 6.121, 4.076], [1.185, 6.963, 0.571], [8.722, 6.531, 5.684], [3.608, 4.353, 3.366], [5.39, 1.251, 7.879], [8.38, 0.792, 2.795], [0.876, 1.584, 8.499], [2.537, 5.219, 5.867], [5.173, 4.777, 7.247]], "O": [[7.73, 5.042, 4.769], [5.07, 1.988, 1.631], [3.341, 8.135, 5.396], [9.52, 7.125, 4.004], [4.405, 0.244, 9.195], [6.253, 0.188, 3.385], [6.519, 6.088, 8.061], [4.69, 7.935, 7.684], [3.547, 0.245, 2.801], [3.454, 3.323, 9.461], [3.27, 5.23, 7.677], [0.069, 5.791, 1.982], [4.824, 2.201, 4.158], [1.525, 5.227, 9.741], [7.178, 2.123, 8.547], [8.98, 8.87, 2.255], [6.995, 8.24, 9.143], [5.298, 4.863, 2.56], [8.766, 3.097, 6.173], [9.167, 7.312, 0.133], [2.583, 3.168, 2.242], [9.986, 3.837, 3.885], [2.293, 5.843, 3.922], [0.461, 5.41, 5.86], [8.873, 7.808, 7.129], [4.893, 2.886, 6.765], [0.941, 9.182, 5.522], [6.362, 7.903, 5.246], [4.513, 7.291, 2.958], [6.7, 0.674, 6.357], [7.703, 3.696, 0.745], [2.255, 1.045, 0.436], [7.099, 6.724, 2.25], [8.62, 9.649, 4.802], [7.743, 2.573, 3.615], [7.943, 1.001, 0.853], [9.625, 2.62, 9.553], [2.776, 3.349, 5.059], [0.693, 0.677, 3.009], [9.394, 0.72, 7.43], [1.668, 8.318, 2.933], [4.746, 5.742, 5.531], [3.434, 0.886, 5.99], [2.036, 9.817, 8.024], [1.354, 3.451, 7.774], [9.039, 5.248, 8.309], [4.94, 6.788, 0.117], [2.313, 8.651, 0.452]], "Si": [[2.436, 4.356, 8.738], [8.497, 3.629, 4.561], [2.909, 9.799, 9.43], [3.97, 2.34, 5.556], [5.688, 7.329, 8.801], [8.075, 2.34, 9.938], [4.92, 1.044, 2.979]]}}, "run_times": ["a learned potential's quench at 7 K/ps in LAMMPS, 4 melts to a run, 4 runs (400 to 403 atoms): 4,160 to 4,257 s each on 4 vCPUs (AMD EPYC).", "a learned potential's quench of 6 small cells in LAMMPS (80 atoms): 305 s on 4 vCPUs (AMD EPYC).", "r²SCAN relaxation, 6 runs (78 to 82 atoms): 10 to 39 s each on 16 vCPUs (AMD EPYC, Intel Xeon).", "r²SCAN single point, 6 runs (78 to 82 atoms): 6 to 11 s each on 16 vCPUs (AMD EPYC, Intel Xeon).", "HSE06 single point, 6 runs (78 to 82 atoms): 19 to 22 s each on 16 vCPUs (AMD EPYC)."]}